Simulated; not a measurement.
{"material": "Pbcn CaB₂O₄(001) on F-43m InP(110)", "family": "junctions of semiconductors and insulators", "design": {"substrate": "InP", "film": "CaB2O4", "fit": 1}, "method": "One abrupt interface between two stoichiometric slabs in vacuum, at 0 K, with the film strained to the substrate. Indices are on the axes of each space group's standard setting. Each crystal was relaxed beforehand in r²SCAN+rVV10 in VASP. The learned potential PET-MAD ranked its faces and endings, and with D3 chose the arrangement, and but for magnetic metals and some other magnets set the film's thinning and inner displacements and each slab's far face, which DFT holds as they are. r²SCAN+rVV10 in our DFT code (PAW, 480 eV, dipole correction) relaxed up to 6 Å on each side of the interface, and the same atoms of each slab alone, for up to three pairs of endings. The values are those of the pair with the highest work of separation less the cost of its two cuts, which is the potential's less what the bare slabs gain in DFT. Band edges are those of the unstrained bulk crystals in HSE06, plus any spin–orbit shift from r²SCAN in VASP, lined up by the atoms' potentials in each slab's middle, and followed to the interface along any field there.", "check_against_measurements": {"summary": "The valence offsets were compared with published measurements on 103 pairs, whatever face was measured, and the conduction offsets on 40, many of them derived from measured gaps. They were 0.91 and 0.93 eV off (root mean square). Half of the valence offsets were within 0.38 eV, but 19 missed by over 1 eV, and the worst by 3.9 eV. Sorted afterwards, those with a face that is said to be made neutral by a partly filled plane, or with a warning of a field, did no better than predicting no change, and those with a gap of over 6 eV were about 1.2 eV off. The work and the dipole are unchecked. About a fifth of the library was added after this comparison: most of its magnets, ordered alloys and semimetals, every crystal of over 24 atoms, and those with Pr, Nd or a noble gas.", "properties": {"valence offset": {"bar": "missed, with a mean error in a change of 0.92 eV, against a bar of 0.35 and 1.76 for predicting no change", "least_change_taken_as_resolved": "0.95 eV"}, "conduction offset": {"bar": "missed, with a mean error in a change of 0.70 eV, against a bar of 0.35 and 1.42 for predicting no change", "least_change_taken_as_resolved": "0.95 eV"}}}, "known_limit": "Our DFT code often warns that a k-mesh, which is shifted off Γ, lacks the crystal's symmetry. For 107 bulk crystals with that warning, the HSE06 gaps were within 0.1 eV of VASP's. Its effect on the slabs is untested.", "warnings": ["Only those faces of CaB₂O₄ that have small cells were tried, so it may have one of lower energy.", "Nothing tests how far the two crystals would react in time, or whether this interface could be grown. Other faces, endings or oxygen contents can give very different values."], "substrate": {"formula": "InP", "space_group": "F-43m", "lattice_lengths_A": [5.886, 5.886, 5.886], "face": "(110)", "cells_in_the_ending": 1, "outer_planes_before_relaxing": "InP, InP at 2.1 Å", "on_the_relaxed_bare_face": "each element's outermost atom lies at a depth of 0.0 Å for P and 0.7 Å for In", "hse06_gap_eV": 1.38, "r2scan_rvv10_gap_without_spin_orbit_coupling_eV": 1.06, "spin_orbit_coupling_included": true, "bare_ionisation_energy_eV": 5.62, "bare_electron_affinity_eV": 4.24}, "film": {"formula": "CaB2O4", "space_group": "Pbcn", "lattice_lengths_A": [11.622, 4.276, 6.104], "face": "(001)", "cells_in_the_ending": 1, "outer_planes_before_relaxing": "B₂O₂, O₂ at 0.3 Å, Ca₂ at 1.0 Å, B₂O₂ at 1.6 Å", "on_the_relaxed_bare_face": "each element's outermost atom lies at a depth of 0.0 Å for O, 0.0 Å for B and 0.8 Å for Ca", "note": "The lattice lengths are the unstrained crystal's, and the bare levels the strained film's.", "hse06_gap_eV": 7.22, "r2scan_rvv10_gap_without_spin_orbit_coupling_eV": 5.96, "spin_orbit_coupling_included": false, "bare_ionisation_energy_eV": 7.33, "bare_electron_affinity_eV": 0.11}, "fit": "1 cell of CaB₂O₄(001) on 2 of InP(110), with [010] along [1-10], in 49.0 Å² and 128 atoms; the film is strained by +1.3% and −2.7% in the plane and −0.1% along its normal", "values": {"valence_offset_eV": -2.5, "conduction_offset_eV": 3.34, "work_of_separation_J_per_m2": 0.43, "shortest_distance_across_A": 2.22, "interface_dipole_eV": -0.79, "alignment": "straddling (type I), with the lower conduction edge in InP and the higher valence edge in InP"}, "standard_errors": {}, "definitions": {"valence_offset_eV": "The film's valence edge less the substrate's.", "conduction_offset_eV": "The film's conduction edge less the substrate's.", "work_of_separation_J_per_m2": "The energy to part the interface into two relaxed slabs, with the film still strained.", "shortest_distance_across_A": "The shortest distance between an atom of the substrate and one of the film.", "interface_dipole_eV": "How far joining raises the film's levels against the substrate's, from where a common vacuum level puts them."}, "search": ["the learned potential PET-MAD, with D3's dispersion, relaxed 32 placings, and has a work of separation of 0.45 J/m² for this one", "InP ends, before relaxing and in one cell of its face, in InP, InP at 2.1 Å", "CaB₂O₄ ends, before relaxing and in one cell of its face, in B₂O₂, O₂ at 0.3 Å, Ca₂ at 1.0 Å, B₂O₂ at 1.6 Å"], "other_endings": [], "bonding": "shortest distance across 2.22 Å (O–In, the film's atom first); contacts within 1.17 times their covalent radii and 0.7 Å of both atoms' shortest: O–In 2.0 per nm² at 2.22 Å, Ca–P 2.0 per nm² at 3.12 Å", "structure": {"cell_A": [[4.162, 0.0, 0.0], [0.0, 11.772, 0.0], [0.0, 0.0, 53.76]], "symbols": "In P In P In P In P In P In P In P In P In P In P In P In P In P In P In P In P In P In P In P In P In P In P O O B B O O Ca Ca O O B B O O O O B B O O Ca Ca O O B B O O O O B B O O Ca Ca O O B B O O O O B B O O Ca Ca O O B B O O O O B B O O Ca Ca O O B B O O O O B B O O Ca Ca O O B B O O", "substrate_atoms": 44, "positions_from_the_learned_potential_A": [[4.16, 11.35, 7.41], [2.08, 4.23, 6.75], [2.08, 2.93, 8.97], [0.0, 1.47, 9.07], [0.0, 11.75, 11.16], [2.08, 4.38, 11.1], [2.08, 2.94, 13.21], [0.0, 1.47, 13.21], [0.0, 0.0, 15.29], [2.08, 4.41, 15.29], [2.08, 2.94, 17.37], [0.0, 1.47, 17.37], [0.0, 0.0, 19.45], [2.08, 4.41, 19.45], [2.08, 2.94, 21.53], [0.0, 1.47, 21.53], [4.16, 0.01, 23.64], [2.07, 4.37, 23.62], [2.08, 2.89, 25.74], [4.16, 1.42, 25.78], [4.12, 11.46, 27.7], [2.1, 4.34, 27.85], [4.16, 5.47, 7.41], [2.08, 10.12, 6.75], [2.08, 8.82, 8.97], [0.0, 7.35, 9.07], [0.0, 5.87, 11.16], [2.08, 10.27, 11.1], [2.08, 8.83, 13.21], [0.0, 7.36, 13.21], [0.0, 5.89, 15.29], [2.08, 10.3, 15.29], [2.08, 8.83, 17.37], [0.0, 7.36, 17.37], [0.0, 5.89, 19.45], [2.08, 10.3, 19.45], [2.08, 8.83, 21.53], [0.0, 7.36, 21.53], [4.15, 5.85, 23.55], [2.08, 10.3, 23.62], [2.06, 8.89, 25.77], [4.15, 7.43, 25.56], [0.02, 5.54, 27.16], [2.04, 10.07, 27.98], [4.09, 6.21, 47.01], [2.01, 10.13, 47.01], [0.33, 7.47, 47.01], [2.42, 8.87, 47.01], [3.79, 8.66, 46.97], [1.71, 7.68, 46.97], [0.01, 11.02, 46.25], [2.1, 5.32, 46.24], [1.58, 2.8, 46.0], [3.66, 1.77, 46.0], [2.3, 1.64, 45.73], [0.22, 2.93, 45.72], [1.86, 0.48, 45.28], [3.93, 4.09, 45.27], [4.13, 10.09, 44.17], [2.04, 6.26, 44.16], [3.7, 8.85, 43.97], [1.61, 7.5, 43.96], [0.25, 7.68, 43.83], [2.33, 8.67, 43.84], [1.91, 11.15, 43.24], [3.99, 5.2, 43.23], [2.32, 1.78, 42.55], [0.24, 2.79, 42.55], [1.61, 2.96, 42.44], [3.69, 1.61, 42.44], [2.05, 4.2, 42.28], [4.13, 0.37, 42.28], [3.97, 6.26, 41.13], [1.89, 10.09, 41.14], [0.24, 7.49, 40.93], [2.32, 8.85, 40.94], [3.69, 8.67, 40.8], [1.61, 7.67, 40.81], [4.12, 11.12, 40.19], [2.04, 5.23, 40.18], [1.61, 2.78, 39.56], [3.69, 1.79, 39.56], [2.32, 1.61, 39.43], [0.24, 2.97, 39.43], [1.89, 0.37, 39.23], [3.97, 4.2, 39.23], [4.13, 10.09, 38.09], [2.05, 6.26, 38.09], [3.7, 8.85, 37.89], [1.62, 7.5, 37.88], [0.24, 7.67, 37.75], [2.33, 8.67, 37.75], [1.9, 11.12, 37.14], [3.98, 5.23, 37.13], [2.33, 1.79, 36.52], [0.24, 2.79, 36.51], [1.62, 2.97, 36.38], [3.7, 1.61, 36.38], [2.05, 4.2, 36.18], [4.13, 0.37, 36.18], [3.98, 6.29, 35.04], [1.92, 10.14, 34.99], [0.25, 7.53, 34.86], [2.34, 8.89, 34.84], [3.71, 8.7, 34.65], [1.63, 7.71, 34.82], [4.13, 11.12, 34.05], [2.01, 5.26, 34.14], [1.59, 2.73, 33.59], [3.67, 1.75, 33.46], [2.3, 1.58, 33.33], [0.23, 2.93, 33.44], [1.87, 0.36, 33.02], [3.98, 4.18, 33.29], [4.1, 10.19, 31.81], [2.01, 6.44, 32.12], [3.67, 8.94, 31.62], [1.58, 7.62, 31.73], [0.22, 7.77, 31.44], [2.29, 8.79, 31.55], [1.87, 11.16, 30.94], [3.99, 5.2, 31.28], [2.3, 1.78, 30.36], [0.21, 2.81, 30.36], [1.59, 2.97, 30.52], [3.66, 1.67, 30.12], [2.01, 4.16, 30.87], [4.13, 0.47, 29.75]], "relaxed_positions_A": [[4.16, 11.35, 7.41], [2.08, 4.23, 6.75], [2.08, 2.93, 8.97], [0.0, 1.47, 9.07], [0.0, 11.75, 11.16], [2.08, 4.38, 11.1], [2.08, 2.94, 13.21], [0.0, 1.47, 13.21], [0.0, 0.0, 15.29], [2.08, 4.41, 15.29], [2.08, 2.94, 17.37], [0.0, 1.47, 17.37], [0.0, 0.0, 19.45], [2.08, 4.41, 19.45], [2.08, 2.94, 21.53], [0.0, 1.47, 21.53], [4.16, 0.02, 23.64], [2.08, 4.36, 23.64], [2.09, 2.89, 25.76], [4.17, 1.41, 25.8], [4.14, 11.43, 27.69], [2.11, 4.35, 27.88], [4.16, 5.47, 7.41], [2.08, 10.12, 6.75], [2.08, 8.82, 8.97], [0.0, 7.35, 9.07], [0.0, 5.87, 11.16], [2.08, 10.27, 11.1], [2.08, 8.83, 13.21], [0.0, 7.36, 13.21], [0.0, 5.89, 15.29], [2.08, 10.3, 15.29], [2.08, 8.83, 17.37], [0.0, 7.36, 17.37], [0.0, 5.89, 19.45], [2.08, 10.3, 19.45], [2.08, 8.83, 21.53], [0.0, 7.36, 21.53], [4.16, 5.84, 23.55], [2.08, 10.31, 23.63], [2.07, 8.88, 25.76], [4.15, 7.43, 25.56], [0.03, 5.54, 27.17], [2.06, 10.03, 28.01], [4.1, 6.21, 47.0], [2.02, 10.13, 47.01], [0.35, 7.47, 47.0], [2.43, 8.88, 47.01], [3.8, 8.67, 46.96], [1.72, 7.68, 46.97], [0.02, 11.02, 46.24], [2.11, 5.32, 46.23], [1.59, 2.8, 46.0], [3.67, 1.77, 46.0], [2.31, 1.64, 45.72], [0.23, 2.93, 45.72], [1.87, 0.48, 45.28], [3.95, 4.09, 45.27], [4.14, 10.09, 44.16], [2.06, 6.26, 44.16], [3.71, 8.85, 43.96], [1.63, 7.5, 43.96], [0.26, 7.68, 43.82], [2.34, 8.67, 43.83], [1.92, 11.15, 43.23], [4.0, 5.2, 43.23], [2.33, 1.79, 42.55], [0.25, 2.79, 42.54], [1.62, 2.97, 42.44], [3.7, 1.61, 42.44], [2.06, 4.2, 42.27], [4.14, 0.38, 42.27], [3.98, 6.26, 41.13], [1.9, 10.09, 41.13], [0.25, 7.5, 40.93], [2.33, 8.85, 40.93], [3.7, 8.67, 40.79], [1.62, 7.68, 40.8], [4.13, 11.12, 40.18], [2.05, 5.23, 40.17], [1.62, 2.79, 39.56], [3.7, 1.79, 39.56], [2.33, 1.61, 39.43], [0.25, 2.97, 39.42], [1.9, 0.37, 39.23], [3.98, 4.2, 39.22], [4.14, 10.09, 38.08], [2.06, 6.26, 38.08], [3.71, 8.85, 37.88], [1.63, 7.5, 37.88], [0.26, 7.68, 37.75], [2.34, 8.67, 37.75], [1.91, 11.12, 37.13], [3.99, 5.23, 37.13], [2.34, 1.79, 36.52], [0.26, 2.79, 36.51], [1.63, 2.97, 36.38], [3.71, 1.61, 36.38], [2.06, 4.2, 36.17], [4.14, 0.38, 36.17], [3.96, 6.29, 35.05], [1.91, 10.13, 35.0], [0.24, 7.52, 34.86], [2.33, 8.89, 34.83], [3.7, 8.7, 34.62], [1.62, 7.71, 34.83], [4.13, 11.12, 34.03], [2.01, 5.25, 34.12], [1.59, 2.72, 33.64], [3.67, 1.75, 33.45], [2.3, 1.58, 33.34], [0.24, 2.93, 33.45], [1.87, 0.37, 33.01], [3.99, 4.18, 33.31], [4.12, 10.18, 31.82], [2.03, 6.44, 32.12], [3.68, 8.94, 31.62], [1.59, 7.62, 31.73], [0.22, 7.76, 31.45], [2.3, 8.79, 31.56], [1.88, 11.16, 30.9], [3.98, 5.17, 31.26], [2.29, 1.77, 30.33], [0.2, 2.82, 30.31], [1.58, 2.96, 30.51], [3.65, 1.66, 30.1], [1.98, 4.11, 30.97], [4.12, 0.45, 29.77]], "largest_force_eV_per_A": 0.055}, "run_times": ["structure search with the learned potential PET-MAD and D3 (128 atoms): 428 s on 16 vCPUs (AMD EPYC).", "r²SCAN+rVV10 potentials and edges of a bulk crystal in our DFT code, 2 runs (2 to 28 atoms): 9 to 13 s each on 16 vCPUs (AMD EPYC, Intel Xeon).", "HSE06 band edges of a bulk crystal in our DFT code (2 atoms): 19 s on 16 vCPUs (Intel Xeon).", "HSE06 band edges of a bulk crystal in our DFT code (28 atoms): 10 s on 60 vCPUs (AMD EPYC).", "r²SCAN+rVV10 relaxation of a slab in our DFT code, 3 runs (44 to 128 atoms): 34 to 313 s each on 16 vCPUs (AMD EPYC, Intel Xeon).", "r²SCAN+rVV10 single point of a slab in our DFT code, 3 runs (44 to 128 atoms): 18 to 81 s each on 16 vCPUs (AMD EPYC)."]}